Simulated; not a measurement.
{"material": "P2₁/c La₂SiO₅(010) on Pnnm In₄Te₃(010)", "family": "junctions of semiconductors and insulators", "design": {"substrate": "In4Te3", "film": "La2SiO5", "fit": 1}, "method": "One abrupt interface between two stoichiometric slabs in vacuum, at 0 K, with the film strained to the substrate. Indices are on the axes of each space group's standard setting. Each crystal was relaxed beforehand in r²SCAN+rVV10 in VASP. The learned potential PET-MAD ranked its faces and endings, and with D3 chose the arrangement, and but for magnetic metals and some other magnets set the film's thinning and inner displacements and each slab's far face, which DFT holds as they are. r²SCAN+rVV10 in our DFT code (PAW, 480 eV, dipole correction) relaxed up to 6 Å on each side of the interface, and the same atoms of each slab alone, for up to three pairs of endings. The values are those of the pair with the highest work of separation less the cost of its two cuts, which is the potential's less what the bare slabs gain in DFT. Band edges are those of the unstrained bulk crystals in HSE06, plus any spin–orbit shift from r²SCAN in VASP, lined up by the atoms' potentials in each slab's middle, and followed to the interface along any field there.", "check_against_measurements": {"summary": "The valence offsets were compared with published measurements on 103 pairs, whatever face was measured, and the conduction offsets on 40, many of them derived from measured gaps. They were 0.91 and 0.93 eV off (root mean square). Half of the valence offsets were within 0.38 eV, but 19 missed by over 1 eV, and the worst by 3.9 eV. Sorted afterwards, those with a face that is said to be made neutral by a partly filled plane, or with a warning of a field, did no better than predicting no change, and those with a gap of over 6 eV were about 1.2 eV off. The work and the dipole are unchecked. About a fifth of the library was added after this comparison: most of its magnets, ordered alloys and semimetals, every crystal of over 24 atoms, and those with Pr, Nd or a noble gas.", "properties": {"valence offset": {"bar": "missed, with a mean error in a change of 0.92 eV, against a bar of 0.35 and 1.76 for predicting no change", "least_change_taken_as_resolved": "0.95 eV"}, "conduction offset": {"bar": "missed, with a mean error in a change of 0.70 eV, against a bar of 0.35 and 1.42 for predicting no change", "least_change_taken_as_resolved": "0.95 eV"}}}, "warnings": ["Only those faces of In₄Te₃ that have small cells were tried, so it may have one of lower energy.", "Only those faces of La₂SiO₅ that have small cells were tried, so it may have one of lower energy.", "Nothing tests how far the two crystals would react in time, or whether this interface could be grown. Other faces, endings or oxygen contents can give very different values."], "caution": "Some of these results are doubtful; see the notes after them.", "substrate": {"formula": "In4Te3", "space_group": "Pnnm", "lattice_lengths_A": [12.834, 15.778, 4.45], "face": "(010)", "cells_in_the_ending": 1, "outer_planes_before_relaxing": "InTe, In at 1.8 Å, Te at 2.7 Å", "on_the_relaxed_bare_face": "each element's outermost atom lies at a depth of 0.0 Å for Te and 0.4 Å for In", "hse06_gap_eV": 0.47, "r2scan_rvv10_gap_without_spin_orbit_coupling_eV": 0.36, "spin_orbit_coupling_included": true, "bare_ionisation_energy_eV": 4.57, "bare_electron_affinity_eV": 4.1}, "film": {"formula": "La2SiO5", "space_group": "P2_1/c", "lattice_lengths_A": [9.279, 7.502, 7.012], "face": "(010)", "cells_in_the_ending": 1, "outer_planes_before_relaxing": "O, La₂O₂ at 0.8 Å, SiO at 1.3 Å, O at 1.6 Å", "on_the_relaxed_bare_face": "each element's outermost atom lies at a depth of 0.0 Å for O, 0.8 Å for La and 1.2 Å for Si", "note": "The lattice lengths are the unstrained crystal's, and the bare levels the strained film's.", "hse06_gap_eV": 6.24, "r2scan_rvv10_gap_without_spin_orbit_coupling_eV": 5.07, "spin_orbit_coupling_included": true, "bare_ionisation_energy_eV": 6.56, "bare_electron_affinity_eV": 0.31}, "fit": "2 cells of La₂SiO₅(010) on 2 of In₄Te₃(010), with [100] along [001], in 114.2 Å² and 244 atoms; the film is strained by −3.1% and −4.4% in the plane and +5.5% along its normal", "values": {"valence_offset_eV": -3.29, "conduction_offset_eV": 2.48, "work_of_separation_J_per_m2": 0.52, "shortest_distance_across_A": 2.17, "interface_dipole_eV": -1.3, "alignment": "straddling (type I), with the lower conduction edge in In₄Te₃ and the higher valence edge in In₄Te₃"}, "standard_errors": {}, "definitions": {"valence_offset_eV": "The film's valence edge less the substrate's.", "conduction_offset_eV": "The film's conduction edge less the substrate's.", "work_of_separation_J_per_m2": "The energy to part the interface into two relaxed slabs, with the film still strained.", "shortest_distance_across_A": "The shortest distance between an atom of the substrate and one of the film.", "interface_dipole_eV": "How far joining raises the film's levels against the substrate's, from where a common vacuum level puts them."}, "search": ["the learned potential PET-MAD, with D3's dispersion, relaxed 32 placings, and has a work of separation of 0.54 J/m² for this one", "In₄Te₃ ends, before relaxing and in one cell of its face, in InTe, In at 1.8 Å, Te at 2.7 Å", "La₂SiO₅ ends, before relaxing and in one cell of its face, in O, La₂O₂ at 0.8 Å, SiO at 1.3 Å, O at 1.6 Å"], "other_endings": [], "bonding": "shortest distance across 2.17 Å (O–In, the film's atom first); contacts within 1.17 times their covalent radii and 0.7 Å of both atoms' shortest: O–In 3.5 per nm² at 2.17–2.41 Å, La–Te 6.1 per nm² at 3.22–3.99 Å, La–In 0.9 per nm² at 3.87 Å", "structure": {"cell_A": [[-8.9, 0.0, 0.0], [-4.45, -12.834, 0.0], [0.0, 0.0, 60.48]], "symbols": "Te In In Te In In Te Te In In Te Te In In In In Te Te In In Te Te In In Te Te In In In In Te Te In In Te Te In In Te In In Te Te In In Te In In Te Te In In Te Te In In In In Te Te In In Te Te In In Te Te In In In In Te Te In In Te Te In In Te In In Te O La O O La Si O O O O Si La O O La O O La O O La Si O O O O Si La O O La O O La O O La Si O O O O Si La O O La O O La O O La Si O O O O Si La O O La O O La O O La Si O O O O Si La O O La O O La O O La Si O O O O Si La O O La O O La O O La Si O O O O Si La O O La O O La O O La Si O O O O Si La O O La O O La O O La Si O O O O Si La O O La O O La O O La Si O O O O Si La O O La O", "substrate_atoms": 84, "positions_from_the_learned_potential_A": [[-8.9, -4.59, 7.22], [-8.9, -1.49, 7.65], [-6.68, -4.64, 8.98], [-6.68, -1.88, 10.0], [-6.67, -6.07, 11.38], [-8.9, -1.93, 11.97], [-6.67, -11.06, 11.78], [-8.89, -4.68, 12.74], [-6.68, -8.46, 12.9], [-8.89, -12.26, 13.24], [-8.9, -8.21, 14.77], [-6.67, -1.91, 15.08], [-6.67, -5.08, 15.15], [-8.9, -10.96, 15.71], [-8.9, -1.87, 16.87], [-6.67, -7.76, 17.42], [-6.67, -10.92, 17.5], [-8.9, -4.62, 17.81], [-8.9, -0.32, 19.19], [-6.67, -4.42, 19.68], [-8.9, -8.17, 19.84], [-6.67, -1.75, 20.62], [-8.9, -10.84, 20.79], [-6.67, -6.74, 21.28], [-6.67, -11.04, 22.66], [-8.9, -4.51, 22.97], [-8.9, -1.34, 23.04], [-6.67, -8.29, 23.6], [-6.67, -4.54, 24.76], [-8.9, -11.5, 25.31], [-8.9, -8.33, 25.38], [-6.67, -1.8, 25.7], [-6.65, -5.87, 27.23], [-8.89, -2.03, 27.57], [-6.64, -11.02, 27.78], [-8.88, -4.61, 28.72], [-6.67, -8.28, 28.7], [-9.04, -12.44, 28.77], [-8.82, -8.26, 30.6], [-9.15, -11.07, 31.13], [-7.13, -5.82, 32.77], [-6.83, -12.02, 32.45], [-4.45, -4.59, 7.22], [-4.45, -1.49, 7.65], [-2.23, -4.64, 8.98], [-2.23, -1.88, 10.0], [-2.22, -6.07, 11.38], [-4.45, -1.93, 11.97], [-11.12, -11.06, 11.78], [-4.44, -4.68, 12.74], [-11.13, -8.46, 12.9], [-4.44, -12.26, 13.24], [-4.45, -8.21, 14.77], [-2.22, -1.91, 15.08], [-2.22, -5.08, 15.15], [-4.45, -10.96, 15.71], [-4.45, -1.87, 16.87], [-11.12, -7.76, 17.42], [-11.12, -10.92, 17.5], [-4.45, -4.62, 17.81], [-4.45, -0.32, 19.19], [-2.22, -4.42, 19.68], [-4.45, -8.17, 19.84], [-2.22, -1.75, 20.62], [-4.45, -10.84, 20.79], [-11.12, -6.74, 21.28], [-11.12, -11.04, 22.66], [-4.45, -4.51, 22.97], [-4.45, -1.34, 23.04], [-11.12, -8.29, 23.6], [-2.22, -4.54, 24.76], [-4.45, -11.5, 25.31], [-4.45, -8.33, 25.38], [-2.22, -1.8, 25.7], [-2.21, -5.84, 27.26], [-4.46, -2.09, 27.51], [-11.17, -10.83, 27.58], [-4.44, -4.61, 28.73], [-11.18, -8.19, 28.84], [-13.2, -12.41, 28.96], [-4.56, -8.21, 30.77], [-4.37, -11.04, 31.37], [-2.46, -5.09, 32.53], [-11.06, -10.64, 33.17], [-6.93, -5.93, 53.26], [-8.09, -4.08, 52.41], [-2.22, -0.22, 52.36], [-1.33, -3.25, 52.38], [-2.83, -4.95, 52.21], [-5.99, -6.29, 52.02], [-9.51, -5.83, 51.94], [-7.35, -2.03, 51.5], [-6.08, -4.92, 51.06], [-4.16, -1.06, 50.93], [-7.52, -0.56, 50.83], [-1.85, -1.93, 50.51], [-3.4, -3.83, 50.33], [-2.38, -6.63, 50.37], [-5.58, -2.82, 49.96], [-6.6, -0.53, 49.51], [-7.75, -3.79, 49.27], [-6.69, -6.06, 48.75], [-1.3, -3.32, 48.41], [-2.3, -0.56, 48.48], [-2.89, -5.23, 48.37], [-8.69, -3.69, 47.98], [-5.24, -4.31, 47.94], [-4.98, -1.78, 47.63], [-8.6, -5.1, 47.15], [-8.28, -2.58, 46.84], [-4.89, -3.19, 46.81], [-1.73, -1.7, 46.43], [-2.36, -6.33, 46.34], [-3.37, -3.58, 46.39], [-6.85, -0.81, 46.08], [-5.8, -3.07, 45.5], [-6.91, -6.27, 45.33], [-7.96, -4.02, 44.76], [-2.26, -0.37, 44.44], [-1.25, -3.12, 44.5], [-2.85, -4.91, 44.41], [-6.0, -6.4, 44.02], [-9.4, -5.79, 43.99], [-7.49, -1.89, 43.69], [-6.06, -4.99, 43.19], [-4.16, -1.1, 42.88], [-7.55, -0.49, 42.86], [-1.8, -1.98, 42.47], [-3.41, -3.77, 42.38], [-2.39, -6.51, 42.43], [-5.59, -2.87, 42.12], [-6.64, -0.61, 41.54], [-7.75, -3.82, 41.38], [-6.71, -6.08, 40.8], [-1.28, -3.3, 40.49], [-2.29, -0.56, 40.54], [-2.92, -5.19, 40.45], [-8.66, -3.7, 40.06], [-5.27, -4.3, 40.03], [-4.95, -1.79, 39.73], [-8.55, -5.11, 39.23], [-8.32, -2.59, 38.92], [-4.87, -3.19, 38.91], [-1.76, -1.64, 38.5], [-2.42, -6.3, 38.34], [-3.35, -3.56, 38.48], [-6.82, -0.84, 38.16], [-5.81, -3.15, 37.63], [-7.06, -6.48, 37.08], [-7.98, -4.04, 36.9], [-2.23, -0.23, 36.5], [-1.3, -3.04, 36.52], [-2.88, -4.87, 36.43], [-6.06, -6.34, 35.84], [-9.54, -5.75, 36.06], [-7.41, -2.04, 35.77], [-6.22, -4.81, 35.29], [-4.11, -1.2, 35.17], [-7.49, -0.62, 34.89], [-1.83, -1.8, 34.63], [-3.23, -3.71, 34.21], [-2.4, -6.55, 34.41], [-5.46, -2.83, 34.25], [-6.6, -0.99, 33.61], [-9.15, -12.35, 53.26], [-10.32, -10.5, 52.41], [-4.45, -6.64, 52.36], [-3.55, -9.67, 52.38], [-5.06, -11.37, 52.21], [-8.22, -12.71, 52.02], [-11.74, -12.25, 51.94], [-9.57, -8.45, 51.5], [-8.3, -11.34, 51.06], [-6.39, -7.47, 50.93], [-9.74, -6.98, 50.83], [-4.08, -8.35, 50.51], [-5.62, -10.24, 50.33], [-0.15, -0.21, 50.37], [-7.8, -9.24, 49.96], [-8.82, -6.95, 49.51], [-9.98, -10.21, 49.27], [-8.92, -12.48, 48.75], [-3.53, -9.73, 48.41], [-4.52, -6.97, 48.48], [-5.11, -11.64, 48.37], [-10.91, -10.11, 47.98], [-7.47, -10.73, 47.94], [-7.21, -8.2, 47.63], [-10.83, -11.52, 47.15], [-10.51, -9.0, 46.84], [-7.11, -9.61, 46.81], [-3.96, -8.12, 46.43], [-4.58, -12.74, 46.34], [-5.6, -10.0, 46.39], [-9.07, -7.23, 46.08], [-8.02, -9.48, 45.5], [-9.14, -12.69, 45.33], [-10.19, -10.43, 44.76], [-4.49, -6.79, 44.44], [-3.47, -9.54, 44.5], [-5.07, -11.32, 44.41], [-8.23, -12.81, 44.02], [-11.62, -12.21, 43.99], [-9.72, -8.31, 43.69], [-8.29, -11.41, 43.19], [-6.38, -7.51, 42.88], [-9.78, -6.91, 42.86], [-4.03, -8.4, 42.47], [-5.63, -10.19, 42.38], [-0.17, -0.1, 42.43], [-7.82, -9.28, 42.12], [-8.87, -7.03, 41.54], [-9.98, -10.24, 41.38], [-8.93, -12.49, 40.8], [-3.51, -9.72, 40.49], [-4.52, -6.98, 40.54], [-5.14, -11.61, 40.45], [-10.89, -10.12, 40.06], [-7.49, -10.72, 40.03], [-7.18, -8.2, 39.73], [-10.81, -11.51, 39.24], [-10.56, -8.97, 38.95], [-7.11, -9.61, 38.9], [-4.01, -8.08, 38.47], [-4.57, -12.76, 38.43], [-5.6, -9.98, 38.45], [-9.1, -7.25, 38.13], [-8.09, -9.49, 37.64], [-9.08, -12.75, 37.52], [-10.19, -10.46, 36.87], [-4.55, -6.69, 36.38], [-3.42, -9.46, 36.55], [-4.96, -11.37, 36.43], [-8.26, -12.76, 36.14], [-11.53, -12.35, 36.07], [-9.65, -8.32, 35.69], [-8.44, -11.31, 35.43], [-6.22, -7.28, 34.52], [-9.79, -6.89, 34.91], [-4.01, -8.38, 34.56], [-5.68, -9.89, 34.83], [-0.12, -0.24, 34.59], [-7.73, -9.34, 34.26], [-8.75, -6.92, 33.7]], "relaxed_positions_A": [[-8.9, -4.59, 7.22], [-8.9, -1.49, 7.65], [-6.68, -4.64, 8.98], [-6.68, -1.88, 10.0], [-6.67, -6.07, 11.38], [-8.9, -1.93, 11.97], [-6.67, -11.06, 11.78], [-8.89, -4.68, 12.74], [-6.68, -8.46, 12.9], [-8.89, -12.26, 13.24], [-8.9, -8.21, 14.77], [-6.67, -1.91, 15.08], [-6.67, -5.08, 15.15], [-8.9, -10.96, 15.71], [-8.9, -1.87, 16.87], [-6.67, -7.76, 17.42], [-6.67, -10.92, 17.5], [-8.9, -4.62, 17.81], [-8.9, -0.32, 19.19], [-6.67, -4.42, 19.68], [-8.9, -8.17, 19.84], [-6.67, -1.75, 20.62], [-8.9, -10.84, 20.79], [-6.67, -6.74, 21.28], [-6.67, -11.04, 22.66], [-8.9, -4.51, 22.97], [-8.9, -1.34, 23.04], [-6.67, -8.29, 23.6], [-6.67, -4.54, 24.76], [-8.9, -11.5, 25.31], [-8.9, -8.33, 25.38], [-6.67, -1.8, 25.7], [-6.65, -5.84, 27.26], [-8.89, -2.0, 27.55], [-6.64, -10.98, 27.79], [-8.87, -4.54, 28.73], [-6.65, -8.25, 28.7], [-9.07, -12.39, 28.76], [-8.78, -8.23, 30.63], [-9.12, -11.05, 31.13], [-7.13, -5.88, 32.75], [-6.82, -12.03, 32.43], [-4.45, -4.59, 7.22], [-4.45, -1.49, 7.65], [-2.23, -4.64, 8.98], [-2.23, -1.88, 10.0], [-2.22, -6.07, 11.38], [-4.45, -1.93, 11.97], [-11.12, -11.06, 11.78], [-4.44, -4.68, 12.74], [-11.13, -8.46, 12.9], [-4.44, -12.26, 13.24], [-4.45, -8.21, 14.77], [-2.22, -1.91, 15.08], [-2.22, -5.08, 15.15], [-4.45, -10.96, 15.71], [-4.45, -1.87, 16.87], [-11.12, -7.76, 17.42], [-11.12, -10.92, 17.5], [-4.45, -4.62, 17.81], [-4.45, -0.32, 19.19], [-2.22, -4.42, 19.68], [-4.45, -8.17, 19.84], [-2.22, -1.75, 20.62], [-4.45, -10.84, 20.79], [-11.12, -6.74, 21.28], [-11.12, -11.04, 22.66], [-4.45, -4.51, 22.97], [-4.45, -1.34, 23.04], [-11.12, -8.29, 23.6], [-2.22, -4.54, 24.76], [-4.45, -11.5, 25.31], [-4.45, -8.33, 25.38], [-2.22, -1.8, 25.7], [-2.22, -5.79, 27.3], [-4.46, -2.04, 27.5], [-11.18, -10.75, 27.57], [-4.46, -4.52, 28.76], [-11.16, -8.14, 28.89], [-13.2, -12.38, 28.95], [-4.56, -8.2, 30.79], [-4.36, -11.05, 31.37], [-2.48, -5.13, 32.54], [-11.04, -10.61, 33.12], [-6.93, -5.94, 53.27], [-8.09, -4.09, 52.43], [-2.23, -0.23, 52.37], [-1.33, -3.26, 52.4], [-2.84, -4.96, 52.22], [-5.99, -6.3, 52.03], [-9.52, -5.84, 51.95], [-7.35, -2.04, 51.52], [-6.08, -4.93, 51.08], [-4.16, -1.06, 50.94], [-7.52, -0.57, 50.84], [-1.86, -1.94, 50.52], [-3.4, -3.83, 50.35], [-2.38, -6.64, 50.39], [-5.58, -2.83, 49.97], [-6.6, -0.54, 49.52], [-7.76, -3.8, 49.29], [-6.7, -6.07, 48.76], [-1.3, -3.32, 48.42], [-2.3, -0.57, 48.49], [-2.89, -5.23, 48.38], [-8.69, -3.7, 47.99], [-5.25, -4.32, 47.95], [-4.99, -1.79, 47.65], [-8.6, -5.11, 47.17], [-8.29, -2.59, 46.86], [-4.89, -3.2, 46.83], [-1.74, -1.71, 46.44], [-2.36, -6.34, 46.35], [-3.37, -3.59, 46.41], [-6.85, -0.82, 46.09], [-5.8, -3.08, 45.51], [-6.91, -6.28, 45.35], [-7.96, -4.03, 44.77], [-2.26, -0.38, 44.46], [-1.25, -3.13, 44.51], [-2.85, -4.92, 44.42], [-6.0, -6.4, 44.03], [-9.4, -5.8, 44.0], [-7.49, -1.9, 43.7], [-6.07, -5.0, 43.2], [-4.16, -1.1, 42.9], [-7.56, -0.5, 42.87], [-1.81, -1.99, 42.48], [-3.41, -3.78, 42.39], [-2.4, -6.52, 42.45], [-5.59, -2.87, 42.13], [-6.65, -0.62, 41.56], [-7.76, -3.83, 41.39], [-6.71, -6.08, 40.81], [-1.28, -3.31, 40.5], [-2.3, -0.57, 40.56], [-2.92, -5.2, 40.47], [-8.67, -3.71, 40.08], [-5.27, -4.31, 40.05], [-4.95, -1.8, 39.74], [-8.54, -5.12, 39.25], [-8.33, -2.6, 38.93], [-4.87, -3.2, 38.93], [-1.76, -1.67, 38.51], [-2.43, -6.31, 38.36], [-3.36, -3.56, 38.48], [-6.82, -0.86, 38.17], [-5.83, -3.14, 37.65], [-7.08, -6.49, 37.04], [-7.96, -4.06, 36.89], [-2.23, -0.25, 36.52], [-1.3, -3.05, 36.52], [-2.89, -4.88, 36.44], [-6.03, -6.34, 35.82], [-9.56, -5.75, 36.08], [-7.43, -2.07, 35.73], [-6.14, -4.79, 35.3], [-4.11, -1.23, 35.21], [-7.49, -0.63, 34.9], [-1.82, -1.81, 34.64], [-3.22, -3.73, 34.19], [-2.4, -6.56, 34.4], [-5.45, -2.81, 34.18], [-6.59, -0.96, 33.62], [-9.15, -12.35, 53.27], [-10.32, -10.51, 52.43], [-4.45, -6.65, 52.37], [-3.56, -9.68, 52.4], [-5.06, -11.38, 52.22], [-8.22, -12.72, 52.03], [-11.74, -12.26, 51.95], [-9.58, -8.46, 51.52], [-8.31, -11.35, 51.08], [-6.39, -7.48, 50.94], [-9.74, -6.99, 50.84], [-4.08, -8.36, 50.52], [-5.62, -10.25, 50.35], [-0.15, -0.22, 50.39], [-7.8, -9.25, 49.97], [-8.83, -6.95, 49.52], [-9.98, -10.22, 49.29], [-8.92, -12.48, 48.76], [-3.53, -9.74, 48.42], [-4.53, -6.98, 48.49], [-5.11, -11.65, 48.38], [-10.91, -10.12, 47.99], [-7.47, -10.74, 47.95], [-7.21, -8.21, 47.65], [-10.83, -11.53, 47.17], [-10.51, -9.01, 46.86], [-7.12, -9.61, 46.83], [-3.96, -8.12, 46.44], [-4.59, -12.75, 46.35], [-5.6, -10.01, 46.41], [-9.07, -7.23, 46.09], [-8.02, -9.49, 45.51], [-9.14, -12.7, 45.35], [-10.19, -10.44, 44.77], [-4.49, -6.8, 44.46], [-3.48, -9.54, 44.51], [-5.08, -11.33, 44.42], [-8.23, -12.82, 44.03], [-11.62, -12.22, 44.0], [-9.72, -8.32, 43.7], [-8.29, -11.42, 43.2], [-6.38, -7.52, 42.9], [-9.78, -6.91, 42.87], [-4.03, -8.4, 42.48], [-5.63, -10.2, 42.39], [-0.17, -0.1, 42.45], [-7.82, -9.29, 42.13], [-8.87, -7.04, 41.56], [-9.98, -10.25, 41.39], [-8.93, -12.5, 40.81], [-3.51, -9.73, 40.5], [-4.52, -6.99, 40.56], [-5.14, -11.61, 40.47], [-10.89, -10.12, 40.08], [-7.5, -10.73, 40.05], [-7.18, -8.21, 39.74], [-10.81, -11.53, 39.25], [-10.55, -8.98, 38.96], [-7.11, -9.62, 38.91], [-4.0, -8.11, 38.48], [-4.57, -12.78, 38.46], [-5.6, -9.99, 38.46], [-9.1, -7.25, 38.14], [-8.09, -9.49, 37.65], [-9.08, -12.75, 37.55], [-10.18, -10.49, 36.9], [-4.55, -6.72, 36.4], [-3.43, -9.49, 36.58], [-4.96, -11.39, 36.46], [-8.26, -12.78, 36.17], [-11.54, -12.38, 36.09], [-9.68, -8.33, 35.73], [-8.44, -11.34, 35.45], [-6.18, -7.26, 34.48], [-9.79, -6.91, 34.93], [-3.99, -8.41, 34.59], [-5.7, -9.89, 34.88], [-0.13, -0.24, 34.59], [-7.73, -9.35, 34.31], [-8.73, -6.96, 33.74]], "largest_force_eV_per_A": 0.059}, "notes_on_the_results": {"warnings": ["The joined cell has rearranged, moving an atom of In in In₄Te₃ by 2.7 Å, and another search could end elsewhere.", "The crystals have begun to react or mix, and the values include that. These atoms have lost at least half of their shortest bonds to their own crystal, and are bonded to the other: 1 In of In₄Te₃ (from Te to O)."]}, "run_times": ["structure search with the learned potential PET-MAD and D3 (244 atoms): 649 s on 16 vCPUs (AMD EPYC).", "r²SCAN+rVV10 potentials and edges of a bulk crystal in our DFT code, 2 runs (28 to 32 atoms): 19 to 22 s each on 16 vCPUs (Intel Xeon).", "HSE06 band edges of a bulk crystal in our DFT code, 2 runs (28 to 32 atoms): 12 to 15 s each on 60 vCPUs (AMD EPYC).", "r²SCAN+rVV10 relaxation of a slab in our DFT code, 3 runs (84 to 244 atoms): 185 to 1,969 s each on 16 vCPUs (Intel Xeon).", "r²SCAN+rVV10 single point of a slab in our DFT code (244 atoms): 311 s on 60 vCPUs (Intel Xeon).", "r²SCAN+rVV10 single point of a slab in our DFT code, 2 runs (84 to 160 atoms): 195 to 200 s each on 16 vCPUs (Intel Xeon)."]}